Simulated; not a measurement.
{"series": "Adsorption of the fluorocarbons on hydroxylated monoclinic HfO₂(-111), with 2.3 terminal OH and 2.3 bridging OH per nm²", "what_changes": "the carbon frame", "about": "These values are gathered from the members' own records, and the series may have further members that aren't given here. A pair of members is compared in the methods that have both. The methods disagree on it if two put it in opposite orders, each by more than any stated margin, and it's otherwise too close to tell if one is within that margin. Signs are counted likewise. A percentage is null where the mean size is within the margin. Agreement between methods doesn't show that they're right.", "quantities": [{"quantity": "adsorption energy, in eV", "methods_and_checks": ["Plane-wave PAW DFT, with one adsorbate in a periodic slab's cell. A learned potential proposed the poses, r²SCAN+rVV10 relaxed the best, and the other functionals took its lowest structure, which they relaxed again on metals and left as it was elsewhere, so another form may be lower in them. Each value is for the lowest structure found in which the adsorbate stays whole, counted from the clean slab and the free adsorbate, and is negative for binding. A member that reacted in every start, or in effect in its lowest structure, is missing. Reactions weren't searched for and no barrier was calculated, so a member with no remark on a lower product may be only metastable too. Members can also differ in their cell, as each one's coverage shows, and unlike surfaces in their slab's thickness and in how fully they're ended."], "members": [{"member": "CF4", "note": "0.8 per nm²; F bonded to the surface's Hf at 2.60 Å; its class is unchecked against measurements", "r²SCAN+rVV10": -0.42, "rev-vdW-DF2": -0.24, "RPBE-D3": -0.12, "HSE06-D3": -0.27, "ωB97M-V": -0.4}, {"member": "C4F6", "note": "0.8 per nm²; C bonded to the surface's Hf at 2.37 Å, hydrogen-bonded, with 1 O–H bond of the slab opened; its class is unchecked against measurements", "r²SCAN+rVV10": -1.16, "rev-vdW-DF2": -0.75, "RPBE-D3": -0.37, "HSE06-D3": -1.04, "ωB97M-V": -1.22}, {"member": "C4F8", "note": "0.8 per nm²; F bonded to the surface's Hf at 2.60 Å; its class is unchecked against measurements", "r²SCAN+rVV10": -0.66, "rev-vdW-DF2": -0.39, "RPBE-D3": -0.2, "HSE06-D3": -0.46, "ωB97M-V": -0.65}], "agreement": {"margin": 0.05, "all methods": {"on_each_member's_sign": {"agree": 3, "disagree": 0}, "on_each_pair's_order": {"agree": 3, "disagree": 0}}, "rev-vdW-DF2 against r²SCAN+rVV10": {"on_each_member's_sign": {"agree": 3, "disagree": 0}, "on_each_pair's_order": {"agree": 3, "disagree": 0}, "mean_difference": 0.287, "mean_absolute_difference_as_percent_of_the_mean_size": 38.4, "mean_absolute_difference_in_changes_between_members_as_percent_of_their_mean_size": 31.1}, "RPBE-D3 against r²SCAN+rVV10": {"on_each_member's_sign": {"agree": 3, "disagree": 0}, "on_each_pair's_order": {"agree": 3, "disagree": 0}, "mean_difference": 0.517, "mean_absolute_difference_as_percent_of_the_mean_size": 69.2, "mean_absolute_difference_in_changes_between_members_as_percent_of_their_mean_size": 66.2}, "HSE06-D3 against r²SCAN+rVV10": {"on_each_member's_sign": {"agree": 3, "disagree": 0}, "on_each_pair's_order": {"agree": 3, "disagree": 0}, "mean_difference": 0.157, "mean_absolute_difference_as_percent_of_the_mean_size": 21.0, "mean_absolute_difference_in_changes_between_members_as_percent_of_their_mean_size": 10.8}, "ωB97M-V against r²SCAN+rVV10": {"on_each_member's_sign": {"agree": 3, "disagree": 0}, "on_each_pair's_order": {"agree": 3, "disagree": 0}, "mean_difference": -0.01, "mean_absolute_difference_as_percent_of_the_mean_size": 4.0, "mean_absolute_difference_in_changes_between_members_as_percent_of_their_mean_size": 10.8}}}]}